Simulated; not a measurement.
{"property": "how strain changes a point defect's energies", "host": "zinc-blende GaAs", "formula": "GaAs", "defect": "Mg on a site of Ga", "symbol": "Mg_Ga", "method": "Plane-wave PAW DFT, in a supercell of 256 sites with one k-point away from Γ, Gaussian smearing of 0.01 eV and no symmetry, at 0 K and without vibrations, dispersion or spin–orbit coupling. Each charge starts from its own lowest site, structure and spin, which a search of many sites, rebonded shapes and random moves had found in r²SCAN and HSE06, without strain and with an older build. HSE06 relaxed the atoms to 0.005 eV/Å without strain, and to 0.01 at each strain of the series. DD-r²SCAN and r²SCAN each moved the atoms again, without strain. Each method has its own lattice and elastic constants, and its cutoff's middle is 390 eV in HSE06, 450 eV in DD-r²SCAN and 450 eV in r²SCAN. DD-r²SCAN is a dielectric-dependent global hybrid on r²SCAN, whose 8.6% of exact exchange is the inverse of r²SCAN's optical permittivity. G₀W₀ gives only the slope of the host's gap, on r²SCAN's orbitals and lattice and among 6×6×6 k-points, and warned that its gap or screening isn't converged. Each relaxed cell was searched for lower electronic states. A strained one starts from the unstrained structure and magnetic order, so another form may come lower under strain. Dipoles come from the stress less the perfect supercell's, averaged over the defect's own symmetry. Charged formation energies have Kumagai and Oba's correction, with r²SCAN's static permittivity and its slope in the strain. Their dipoles take the band edge's own slope, in place of the program's estimated offset.", "known_error": "Against measurements, and as a share of their mean size, HSE06 missed the volumes of 12 dopants in Si, Ge, GaAs and diamond by 20% on average, the pressure shifts of 16 levels in Si, Ge, GaAs and InP by 19%, and the traceless dipoles of 6 defects in Si and diamond by 26%, with every clear sign right. Most of those levels' shifts are largely the band's own. No other host was checked, and so no oxide or nitride.", "definitions": "Strain and stress are positive in tension. The conventional cell's a lies along x and its b in the plane of x and y, and tensors are listed as xx, yy, zz, yz, xz and xy. The elastic dipole is minus the formation energy's slope in the strain, with the atoms' chemical potentials fixed. The relaxation volume is that energy's slope in the pressure, where 1 Å³ is 6.24 meV/GPa. It's the crystal's change of volume at a fixed number of sites. An atom's listed neighbours are only its nearest, and may leave out bonds that are over about a tenth longer. A charged defect's values depend on where its electrons go, and have the Fermi level tied to the valence band's top unless they name the conduction band. Where a strain splits either edge, dipoles and slopes take its mean, while the series takes the highest valence state and the lowest conduction one. Under biaxial strain the crystal is a film on the named plane with a free face, and under uniaxial stress a bar along the named direction with free sides, both by linear elasticity.", "notes": [], "host_crystal": {"space_group": "F-43m", "a_b_c_Å": {"HSE06": [5.684, 5.684, 5.684], "DD-r²SCAN": [5.658, 5.658, 5.658], "r²SCAN": [5.668, 5.668, 5.668]}, "volume_per_atom_Å3": {"HSE06": 22.95, "DD-r²SCAN": 22.64, "r²SCAN": 22.76}, "bulk_modulus_GPa": {"HSE06": 72, "DD-r²SCAN": 75, "r²SCAN": 72}, "elastic_constants_in_HSE06_GPa": {"C11": 117, "C12": 50, "C44": 60}, "band_gap_eV": {"HSE06": 1.28, "DD-r²SCAN": 1.4, "r²SCAN": 0.96}, "gap_under_pressure_meV_per_GPa": {"HSE06": 117.0, "DD-r²SCAN": 113.9, "r²SCAN": 110.7, "G₀W₀": 123.9}, "dipole_to_add_per_unit_charge_for_the_conduction_band_in_HSE06_eV": [8.4, 8.4, 8.4, 0.0, 0.0, 0.0]}, "states": [{"charge": -1, "net_spin_μB": 0, "structure_in_HSE06": {"point_group_within_0.04_Å": "-43m", "in_words": "One Mg has 4 As at 2.54 Å, and lies on a site of Ga, which in the perfect crystal has 4 neighbours at a mean 2.46 Å.", "nearest_atoms_Å": ["Mg 0.00 0.00 0.00", "As -1.47 -1.47 -1.47", "As 1.47 1.47 -1.47", "As 1.47 -1.47 1.47", "As -1.47 1.47 1.47"]}, "Bader_charges_and_volumes_in_HSE06": "Mg +1.57 e and 6.8 Å³; the perfect host's As -0.82 e and 29.4 Å³; the perfect host's Ga +0.82 e and 16.5 Å³", "elastic_dipole_eV": {"HSE06": [3.1, 3.1, 3.1, 0.0, 0.0, 0.0], "DD-r²SCAN": [3.3, 3.3, 3.3, 0.0, 0.0, 0.0], "r²SCAN": [3.1, 3.1, 3.1, 0.0, 0.0, 0.0]}, "relaxation_volume_Å3": {"HSE06": 7.0, "DD-r²SCAN": 7.1, "r²SCAN": 6.9}, "relaxation_volume_with_the_Fermi_level_at_the_conduction_band_Å3": {"HSE06": -11.8, "DD-r²SCAN": -11.2, "r²SCAN": -10.8}, "slopes_of_the_formation_energy": {"meV_per_%_of_biaxial_strain": {"(0 0 1)": {"HSE06": -36, "DD-r²SCAN": -38, "r²SCAN": -36}}, "meV_per_%_of_strain_under_uniaxial_stress": {"[1 1 0]": {"HSE06": -18, "DD-r²SCAN": -19, "r²SCAN": -18}}}}], "agreement_of_the_methods": "Each of the defect's volumes and slopes has 3 methods. Of the 4 that aren't close to zero, they agree on every sign, and their range is a median 6% of the largest size.", "series_in_HSE06": {"hydrostatic_pressure": {"volume_change_%": [-1.5, 0.0, 1.5], "pressure_GPa": [1.12, 0.0, -1.04], "band_gap_eV": [1.413, 1.285, 1.158], "charge_-1": {"change_in_formation_energy_meV": [48, 0, -48], "mean_distance_from_Mg_to_its_4_nearest_As_Å": [2.531, 2.545, 2.559]}}, "biaxial_strain_on_(0 0 1)": {"strain_%": [-2.0, -1.0, 0.0, 1.0, 2.0], "stress_GPa": [-2.67, -1.29, 0.0, 1.2, 2.32], "volume_change_per_unit_strain": 1.15, "band_gap_eV": [1.392, 1.342, 1.285, 1.114, 0.947], "rise_of_the_valence_top_beyond_its_mean_slope_meV": [82, 39, 0, 72, 141], "what_spin–orbit_coupling_would_add_to_that_rise_meV": [1, 1, 0, -29, -48], "charge_-1": {"change_in_formation_energy_meV": [-18, -4, 0, -110, -220], "mean_distance_from_Mg_to_its_4_nearest_As_Å": [2.523, 2.534, 2.545, 2.556, 2.567]}}, "uniaxial_stress_along_[1 1 0]": {"strain_%": [-1.0, 0.0, 1.0], "stress_GPa": [-1.25, 0.0, 1.19], "volume_change_per_unit_strain": 0.56, "band_gap_eV": [1.27, 1.285, 1.2], "rise_of_the_valence_top_beyond_its_mean_slope_meV": [59, 0, 34], "what_spin–orbit_coupling_would_add_to_that_rise_meV": [-24, 0, -7], "charge_-1": {"change_in_formation_energy_meV": [-43, 0, -53], "mean_distance_from_Mg_to_its_4_nearest_As_Å": [2.54, 2.545, 2.55]}}}, "run_times": ["HSE06 relaxation and search for lower states of the perfect supercell, in the DFT code (256 atoms): 90 s on one H200.", "HSE06 relaxation and search for lower states, in the DFT code (256 atoms): 92 s on one H200.", "HSE06 relaxations and searches for lower states under strain of the perfect supercell, in the DFT code, 3 runs (256 atoms): 169 to 311 s each on one H200.", "HSE06 relaxations and searches for lower states under strain, in the DFT code (256 atoms): 663 s on one H200.", "DD-r²SCAN relaxation and search for lower states of the perfect supercell, in the DFT code (256 atoms): 122 s on one H200.", "DD-r²SCAN relaxation and search for lower states, in the DFT code (256 atoms): 120 s on one H200.", "r²SCAN relaxation and search for lower states of the perfect supercell, in the DFT code (256 atoms): 281 s on 32 vCPUs (AMD EPYC).", "r²SCAN relaxation and search for lower states, in the DFT code (256 atoms): 423 s on 32 vCPUs (Intel Xeon)."]}